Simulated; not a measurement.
{"property": "binding of a point defect to a dislocation", "host": "Cu", "host_structure": "fcc", "dislocation": "1/2⟨110⟩ edge dislocation", "burgers_vector": "1/2⟨110⟩, 2.52 Å long", "line": "⟨112⟩", "glide_plane": "{111}", "defect": "Mg in place of Cu", "series": ["Substitutes for Cu, and its vacancy, at the 1/2⟨110⟩ edge dislocation in Cu, by defect", "Mg in place of Cu at the dislocations of Cu, by dislocation", "Substitutional Mg at the 1/2⟨110⟩ edge dislocation in fcc elements, by host"], "definition": "The defect's energy in the perfect crystal less that at its best place found at the core, each over the same cell without it, so that a positive value means attraction. The defect is defined by the atoms added and removed, and may take any shape.", "cell": "A periodic cell of 744 atoms, 8.7 Å long along the line, has two straight dislocations of opposite sign. Each lies 22 Å from the nearest other, and the cell was strained to cancel its mean normal stresses across the line, which leaves shear stresses of up to 0.7 GPa. Like dislocations repeat every 39 Å on a glide plane, which makes a split or spread core narrower than a lone one. One dislocation takes the defect.", "method": "Plane-wave PAW DFT in our DFT code, at 0 K, with no vibrations or spin–orbit coupling. Every run has a cutoff of 330 eV (the middle of its fade, and below the program's default for many elements), with our DFT code's larger frozen core for Cu, and Gaussian smearing of 0.25 eV. PBEsol relaxed the structures, at its own lattice. The values in r²SCAN and RPBE are single points on those, scaled to each one's own volume. Each supercell's energy follows our DFT code's search for lower electronic states, magnetic ones included. The reference is a perfect supercell of 288 atoms with the same length along the line. Forces are under 0.02 eV/Å, with the atoms over 10 Å across the line from the defect held, on a 1×1×2 k-mesh that is shifted by a quarter step. Half-shifted meshes of 2×2×7 and 3×3×7 in the two cells, run from the same moments with no new search, change PBEsol's binding by +0.04 eV, which is added to each method's value. They also decide between places within 0.08 eV.", "search": "At the core the learned potential PET-MAD made 47 relaxations, from unlike sites and from random leaps. DFT relaxed 5 structures: the lowest of those and some sites picked for their strain or bonding. The perfect crystal was searched likewise, with 1 in DFT.", "known_errors": "This kind of calculation narrowly missed its check against measurements. r²SCAN gave 9 of 13 bindings within a factor of 1.5 (median error 18%), while H in Al, N in Fe, O in Ta and Ag in Al were 36 to 70% too weak. Differences between like cases had 13 of 16 signs right, but a median error of 53%, where 50% was allowed. That covers only the hosts Al, Fe, Ni, Cu, Ag, Ta and W. In a test with embedded-atom potentials, this cell bound a vacancy 16% more strongly in Al and 26% more strongly in Cu than a cell over twice as wide. In 5 DFT repeats, a line at least half as long again changed the binding by 0.015 eV (3%) on average. In 11 random cases, a search twice as wide and from another seed changed none by over 0.03 eV (3%). On nine bindings in Al, Cu, Mo and W, eight of them in smaller cells, r²SCAN in VASP differed by 0.012 eV (2%) on average, and by at most 0.035 eV (9%). On 27 in Al, Nb and Ta it differed by 0.029 eV (4%) on average, and most for Fe, whose moments differed too: by 0.12 eV (14%) in Ta, and by 0.23 eV in Nb, where our DFT code found no binding. In 58 tests of r²SCAN, PBEsol and RPBE on small cells, these settings gave forces within 0.5% of those at 600 eV with the default cores.", "binding_energy_eV": {"PBEsol": 0.33, "r²SCAN": 0.32, "RPBE": 0.28}, "agreement": "All find attraction. They span 0.05 eV, or 16% of their mean size.", "by_place": {"about": "PBEsol's binding at each unlike place that it relaxed, on the relaxations' mesh, plus the finer meshes' change of the best place's binding. So the other rows can be 0.1 eV off.", "columns": ["x from the core's middle (Å)", "y", "the clean site's volume (% over the crystal's)", "nearest atoms", "binding (eV)"], "rows": [[4.1, 1.3, 5.9, "13 Cu at 2.52–2.98 Å", 0.33], [2.8, 1.3, 5.2, "13 Cu at 2.52–3.09 Å", 0.32], [15.9, -0.4, 0.0, "12 Cu at 2.57–2.58 Å", 0.0, "between the dislocations"], [-4.8, -2.9, -2.6, "12 Cu at 2.49–2.60 Å", -0.15], [4.8, -0.7, -2.5, "12 Cu at 2.46–3.07 Å", -0.16]]}, "structures_in_PBEsol": {"about": "Of the main states. Atoms are given in Å from the guest, with z along the line, and at the core y normal to {111}. The crystal's nearest neighbours are 2.52 Å apart. A Löwdin charge depends on its basis, and suits only a comparison of the two places.", "clean_core": {"atoms_unlike_the_crystal's_by_common_neighbour_analysis_in_4.36_ang_of_line": {"bcc": 2, "hcp": 10, "other": 8}}, "at_the_core": {"ang_from_the_core's_middle": 4.3, "side": "away from the extra half-plane (stretched)", "clean_site's_Voronoi_volume_percent_over_the_crystal's": 5.9, "nearest_atoms": "13 Cu at 2.52–2.98 Å", "ang_off_its_site": 0.02, "host_atoms_that_moved_over_0.3_bonds": 0, "Lowdin_charge_e": 0.94, "moment_added_to_the_cell_muB": 0.0, "atoms": ["Mg 0.00 0.00 0.00", "Cu -0.47 -2.17 -1.18", "Cu 0.76 -2.16 1.13", "Cu 1.35 2.11 0.58", "Cu -1.42 2.06 0.62", "Cu 1.44 0.02 2.16", "Cu -1.38 -0.01 -2.22", "Cu -0.03 2.06 -1.63", "Cu -1.44 0.01 2.27", "Cu 1.43 0.05 -2.30", "Cu -2.76 0.01 0.05", "Cu 2.77 0.10 -0.11", "Cu -1.65 -2.09 0.96", "Cu 1.92 -2.04 -1.01", "Cu -0.02 2.00 2.73", "Cu -2.69 2.01 -1.57", "Cu -2.85 -2.06 -1.26", "Cu 2.62 2.11 -1.63"]}, "in_the_perfect_crystal": {"nearest_atoms": "12 Cu at 2.57–2.58 Å", "ang_off_its_site": 0.0, "host_atoms_that_moved_over_0.3_bonds": 0, "Lowdin_charge_e": 0.94, "moment_added_to_the_cell_muB": 0.0, "atoms": ["Mg 0.00 0.00 0.00", "Cu 1.29 0.00 -2.22", "Cu -1.29 0.00 2.22", "Cu -1.29 0.00 -2.22", "Cu 1.29 0.00 2.22", "Cu -1.29 2.10 0.74", "Cu 1.29 -2.10 -0.74", "Cu -1.29 -2.10 -0.74", "Cu 1.29 2.10 0.74", "Cu -2.58 0.00 0.00", "Cu 2.58 0.00 0.00", "Cu 0.00 2.10 -1.49", "Cu 0.00 -2.10 1.49", "Cu 0.00 -2.05 -2.89", "Cu 0.00 2.05 2.89", "Cu -2.51 -2.05 1.45", "Cu -2.51 2.05 -1.45", "Cu 2.51 2.05 -1.45", "Cu 2.51 -2.05 1.45"]}}, "run_times": ["PBEsol relaxation of the host alone in the dipole's cell, with a search for lower electronic states, in our DFT code (744 atoms): 177 s on one H200.", "a search of a defect's sites and shapes, with the learned potential PET-MAD, 2 runs (288 to 744 atoms): 115 to 128 s each on 16 vCPUs (AMD EPYC, Intel Xeon).", "PBEsol relaxation of the defect in the dipole's cell, with a search for lower electronic states, in our DFT code, 3 runs (744 atoms): 171 to 176 s each on one H200.", "PBEsol relaxation of the defect in the dipole's cell, with a search for lower electronic states, in our DFT code, 2 runs (744 atoms): 182 to 184 s each on one H100.", "PBEsol single point of the host alone in the dipole's cell, on a finer mesh, in our DFT code (744 atoms): 81 s on one H200.", "PBEsol single point of the defect in the dipole's cell, on a finer mesh, in our DFT code, 2 runs (744 atoms): 94 to 106 s each on one H200.", "r²SCAN single point of the defect in the dipole's cell, with a search for lower electronic states, in our DFT code (744 atoms): 285 s on one H100.", "r²SCAN single point of the host alone in the dipole's cell, with a search for lower electronic states, in our DFT code (744 atoms): 252 s on one H200.", "RPBE single point of the defect in the dipole's cell, with a search for lower electronic states, in our DFT code (744 atoms): 164 s on one H200.", "RPBE single point of the host alone in the dipole's cell, with a search for lower electronic states, in our DFT code (744 atoms): 149 s on one H200.", "PBEsol relaxation of the host alone in the perfect supercell, with a search for lower electronic states, in our DFT code (288 atoms): 675 s on 16 vCPUs (AMD EPYC).", "PBEsol relaxation of the defect in the perfect supercell, with a search for lower electronic states, in our DFT code (288 atoms): 766 s on 16 vCPUs (AMD EPYC).", "PBEsol single point of the host alone in the perfect supercell, on a finer mesh, in our DFT code (288 atoms): 26 s on one H200.", "PBEsol single point of the defect in the perfect supercell, on a finer mesh, in our DFT code (288 atoms): 29 s on one H200.", "r²SCAN single point of the defect in the perfect supercell, with a search for lower electronic states, in our DFT code (288 atoms): 1,340 s on 16 vCPUs (AMD EPYC).", "r²SCAN single point of the host alone in the perfect supercell, with a search for lower electronic states, in our DFT code (288 atoms): 1,146 s on 16 vCPUs (AMD EPYC).", "RPBE single point of the defect in the perfect supercell, with a search for lower electronic states, in our DFT code (288 atoms): 770 s on 16 vCPUs (AMD EPYC).", "RPBE single point of the host alone in the perfect supercell, with a search for lower electronic states, in our DFT code (288 atoms): 707 s on 16 vCPUs (AMD EPYC)."]}